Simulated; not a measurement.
{"material": "R3m MoS₂(0001) on R-3m YOF(0001)", "family": "junctions of semiconductors and insulators", "design": {"substrate": "YOF", "film": "MoS2 R3m", "fit": 1}, "method": "One abrupt interface between two stoichiometric slabs in vacuum, at 0 K, with the film strained to the substrate. Indices are on the axes of each space group's standard setting. Each crystal was relaxed beforehand in r²SCAN+rVV10 in VASP. The learned potential PET-MAD ranked its faces and endings, and with D3 chose the arrangement, and but for magnetic metals and some other magnets set the film's thinning and inner displacements and each slab's far face, which DFT holds as they are. r²SCAN+rVV10 in our DFT code (PAW, 480 eV, dipole correction) relaxed up to 6 Å on each side of the interface, and the same atoms of each slab alone, for up to three pairs of endings. The values are those of the pair with the highest work of separation less the cost of its two cuts, which is the potential's less what the bare slabs gain in DFT. Band edges are those of the unstrained bulk crystals in HSE06, plus any spin–orbit shift from r²SCAN in VASP, lined up by the atoms' potentials in each slab's middle, and followed to the interface along any field there.", "check_against_measurements": {"summary": "The valence offsets were compared with published measurements on 103 pairs, whatever face was measured, and the conduction offsets on 40, many of them derived from measured gaps. They were 0.91 and 0.93 eV off (root mean square). Half of the valence offsets were within 0.38 eV, but 19 missed by over 1 eV, and the worst by 3.9 eV. Sorted afterwards, those with a face that is said to be made neutral by a partly filled plane, or with a warning of a field, did no better than predicting no change, and those with a gap of over 6 eV were about 1.2 eV off. The work and the dipole are unchecked. About a fifth of the library was added after this comparison: most of its magnets, ordered alloys and semimetals, every crystal of over 24 atoms, and those with Pr, Nd or a noble gas.", "properties": {"valence offset": {"bar": "missed, with a mean error in a change of 0.92 eV, against a bar of 0.35 and 1.76 for predicting no change", "least_change_taken_as_resolved": "0.95 eV"}, "conduction offset": {"bar": "missed, with a mean error in a change of 0.70 eV, against a bar of 0.35 and 1.42 for predicting no change", "least_change_taken_as_resolved": "0.95 eV"}}}, "known_limit": "Our DFT code often warns that a k-mesh, which is shifted off Γ, lacks the crystal's symmetry. For 107 bulk crystals with that warning, the HSE06 gaps were within 0.1 eV of VASP's. Its effect on the slabs is untested.", "warnings": ["Nothing tests how far the two crystals would react in time, or whether this interface could be grown. Other faces, endings or oxygen contents can give very different values."], "substrate": {"formula": "YOF", "space_group": "R-3m", "lattice_lengths_A": [3.786, 3.786, 18.832], "face": "(0001)", "cells_in_the_ending": 1, "outer_planes_before_relaxing": "F, Y at 1.0 Å, O at 1.6 Å", "on_the_relaxed_bare_face": "each element's outermost atom lies at a depth of 0.0 Å for F, 1.1 Å for Y and 1.6 Å for O", "hse06_gap_eV": 6.66, "r2scan_rvv10_gap_without_spin_orbit_coupling_eV": 5.47, "spin_orbit_coupling_included": true, "bare_ionisation_energy_eV": 7.53, "bare_electron_affinity_eV": 0.87}, "film": {"formula": "MoS2", "space_group": "R3m", "lattice_lengths_A": [3.178, 3.178, 18.608], "face": "(0001)", "cells_in_the_ending": 1, "outer_planes_before_relaxing": "S, Mo at 1.6 Å", "on_the_relaxed_bare_face": "each element's outermost atom lies at a depth of 0.0 Å for S and 1.5 Å for Mo", "note": "The lattice lengths are the unstrained crystal's, and the bare levels the strained film's.", "hse06_gap_eV": 1.41, "r2scan_rvv10_gap_without_spin_orbit_coupling_eV": 1.02, "spin_orbit_coupling_included": true, "bare_ionisation_energy_eV": 5.89, "bare_electron_affinity_eV": 4.48}, "fit": "4 cells of MoS₂(0001) on 3 of YOF(0001), with [11-20] along [10-10], in 37.2 Å² and 102 atoms; the film is strained by +3.2% and +3.2% in the plane and −1.4% along its normal", "values": {"valence_offset_eV": 1.72, "conduction_offset_eV": -3.52, "work_of_separation_J_per_m2": 0.27, "shortest_distance_across_A": 3.01, "interface_dipole_eV": 0.08, "alignment": "straddling (type I), with the lower conduction edge in MoS₂ and the higher valence edge in MoS₂"}, "standard_errors": {}, "definitions": {"valence_offset_eV": "The film's valence edge less the substrate's.", "conduction_offset_eV": "The film's conduction edge less the substrate's.", "work_of_separation_J_per_m2": "The energy to part the interface into two relaxed slabs, with the film still strained.", "shortest_distance_across_A": "The shortest distance between an atom of the substrate and one of the film.", "interface_dipole_eV": "How far joining raises the film's levels against the substrate's, from where a common vacuum level puts them."}, "search": ["the learned potential PET-MAD, with D3's dispersion, relaxed 32 placings, and has a work of separation of 0.36 J/m² for this one", "YOF ends, before relaxing and in one cell of its face, in F, Y at 1.0 Å, O at 1.6 Å", "MoS₂ ends, before relaxing and in one cell of its face, in S, Mo at 1.6 Å"], "other_endings": [], "bonding": "shortest distance across 3.01 Å (S–F, the film's atom first); contacts within 1.17 times their covalent radii and 0.7 Å of both atoms' shortest: none", "structure": {"cell_A": [[0.0, 6.558, 0.0], [-5.679, -3.279, 0.0], [0.0, 0.0, 56.0]], "symbols": "F Y O O Y F F Y O O Y F F Y O O Y F F Y O O Y F F Y O O Y F F Y O O Y F F Y O O Y F F Y O O Y F F Y O O Y F S Mo S S Mo S S Mo S S Mo S S Mo S S Mo S S Mo S S Mo S S Mo S S Mo S S Mo S S Mo S S Mo S S Mo S S Mo S S Mo S", "substrate_atoms": 54, "positions_from_the_learned_potential_A": [[-1.89, 1.1, 7.21], [-3.79, 2.19, 8.27], [-3.78, 0.0, 8.84], [-3.79, 2.19, 10.53], [-0.0, 0.0, 11.09], [-1.89, 1.09, 12.15], [-1.89, 3.28, 13.51], [-1.89, 1.09, 14.55], [-3.79, 2.19, 15.11], [-1.89, 1.09, 16.82], [-3.79, 2.19, 17.38], [-3.79, 0.0, 18.43], [-3.78, 2.19, 19.82], [-5.68, 3.28, 20.86], [-1.89, 1.09, 21.42], [-1.89, 3.28, 23.1], [-1.89, 1.1, 23.68], [-3.75, 2.2, 24.72], [-3.78, -2.18, 7.21], [-5.68, -1.09, 8.27], [-5.68, 3.28, 8.84], [-5.68, -1.09, 10.53], [-1.89, 3.28, 11.09], [-3.79, 4.37, 12.15], [-3.79, -0.0, 13.51], [-3.79, 4.37, 14.55], [-5.68, -1.09, 15.11], [-3.79, 4.37, 16.82], [-5.68, -1.09, 17.38], [-5.68, 3.28, 18.43], [-0.0, 2.19, 19.82], [-1.89, 3.28, 20.86], [-3.79, -2.18, 21.43], [-3.78, -0.0, 23.12], [-3.78, 4.37, 23.68], [-0.02, 2.2, 24.72], [-5.68, 1.1, 7.21], [-1.89, 5.46, 8.27], [-1.89, 3.28, 8.84], [-1.89, -1.09, 10.53], [-3.79, 0.0, 11.09], [-5.68, 1.09, 12.15], [-0.0, 6.56, 13.51], [-5.68, 1.09, 14.55], [-1.89, 5.46, 15.11], [-0.0, 4.37, 16.82], [-1.89, 5.46, 17.38], [-1.89, 3.28, 18.43], [-1.89, 5.46, 19.82], [-3.79, -0.0, 20.86], [-5.67, 1.09, 21.43], [-5.68, 3.28, 23.12], [-0.0, 4.37, 23.68], [-1.89, 5.43, 24.72], [-1.84, -0.01, 48.79], [-0.89, 1.63, 47.26], [-1.84, -0.01, 45.74], [-3.73, -0.01, 42.72], [-2.79, 1.63, 41.19], [-3.73, -0.01, 39.66], [-2.79, 1.63, 36.6], [-1.84, -0.01, 35.07], [-2.79, 1.63, 33.55], [-1.85, 0.0, 30.54], [-0.9, 1.64, 29.02], [-1.85, 0.02, 27.5], [-1.84, 3.27, 48.79], [-0.89, 4.91, 47.26], [-1.84, 3.27, 45.74], [-3.73, 3.27, 42.72], [-2.79, 4.91, 41.19], [-3.73, 3.27, 39.66], [-2.79, 4.91, 36.6], [-1.84, 3.27, 35.07], [-2.79, 4.91, 33.55], [-1.85, 3.28, 30.55], [-0.91, 4.91, 29.02], [-1.85, 3.28, 27.49], [-4.68, -1.65, 48.79], [-3.73, -0.01, 47.26], [-4.68, -1.65, 45.74], [-0.89, 1.63, 42.72], [-5.63, -0.01, 41.19], [-0.89, 1.63, 39.66], [-5.62, -0.01, 36.6], [-4.68, -1.65, 35.07], [-5.62, -0.01, 33.55], [-4.69, -1.65, 30.54], [-3.74, -0.0, 29.02], [-4.67, -1.65, 27.5], [-4.68, 1.63, 48.79], [-3.73, 3.27, 47.26], [-4.68, 1.63, 45.74], [-0.89, 4.91, 42.72], [-5.63, 3.27, 41.19], [-0.89, 4.91, 39.66], [-5.62, 3.27, 36.6], [-4.68, 1.63, 35.07], [-5.62, 3.27, 33.55], [-4.69, 1.64, 30.54], [-3.74, 3.27, 29.02], [-4.7, 1.62, 27.5]], "relaxed_positions_A": [[-1.89, 1.1, 7.21], [-3.79, 2.19, 8.27], [-3.78, 0.0, 8.84], [-3.79, 2.19, 10.53], [-0.0, 0.0, 11.09], [-1.89, 1.09, 12.15], [-1.89, 3.28, 13.51], [-1.89, 1.09, 14.55], [-3.79, 2.19, 15.11], [-1.89, 1.09, 16.82], [-3.79, 2.19, 17.38], [-3.79, 0.0, 18.43], [-3.78, 2.19, 19.79], [-5.68, 3.28, 20.84], [-1.89, 1.09, 21.4], [-1.89, 3.28, 23.07], [-1.89, 1.1, 23.65], [-3.76, 2.2, 24.7], [-3.78, -2.18, 7.21], [-5.68, -1.09, 8.27], [-5.68, 3.28, 8.84], [-5.68, -1.09, 10.53], [-1.89, 3.28, 11.09], [-3.79, 4.37, 12.15], [-3.79, 0.0, 13.51], [-3.79, 4.37, 14.55], [-5.68, -1.09, 15.11], [-3.79, 4.37, 16.82], [-5.68, -1.09, 17.38], [-5.68, 3.28, 18.43], [-0.0, 2.19, 19.79], [-1.89, 3.28, 20.84], [-3.79, -2.18, 21.41], [-3.79, 0.0, 23.1], [-3.78, 4.37, 23.65], [-0.03, 2.2, 24.7], [-5.68, 1.1, 7.21], [-1.89, 5.46, 8.27], [-1.89, 3.28, 8.84], [-1.89, -1.09, 10.53], [-3.79, 0.0, 11.09], [-5.68, 1.09, 12.15], [0.0, 6.56, 13.51], [-5.68, 1.09, 14.55], [-1.89, 5.46, 15.11], [0.0, 4.37, 16.82], [-1.89, 5.46, 17.38], [-1.89, 3.28, 18.43], [-1.89, 5.46, 19.79], [-3.79, -0.0, 20.84], [-5.68, 1.09, 21.4], [-5.68, 3.28, 23.1], [-0.0, 4.37, 23.65], [-1.9, 5.43, 24.71], [-1.84, -0.0, 48.82], [-0.9, 1.64, 47.3], [-1.84, -0.0, 45.77], [-3.74, -0.01, 42.75], [-2.79, 1.63, 41.22], [-3.74, -0.01, 39.69], [-2.79, 1.63, 36.63], [-1.84, -0.01, 35.1], [-2.79, 1.63, 33.58], [-1.84, 0.01, 30.54], [-0.89, 1.64, 29.02], [-1.84, 0.02, 27.5], [-1.84, 3.27, 48.82], [-0.9, 4.91, 47.3], [-1.84, 3.28, 45.77], [-3.74, 3.27, 42.75], [-2.79, 4.91, 41.22], [-3.74, 3.27, 39.69], [-2.79, 4.91, 36.63], [-1.84, 3.27, 35.1], [-2.79, 4.91, 33.58], [-1.84, 3.28, 30.54], [-0.9, 4.92, 29.02], [-1.84, 3.28, 27.49], [-4.68, -1.64, 48.82], [-3.74, -0.0, 47.3], [-4.68, -1.64, 45.77], [-0.9, 1.63, 42.75], [-5.63, -0.01, 41.22], [-0.9, 1.63, 39.69], [-5.63, -0.01, 36.63], [-4.68, -1.65, 35.1], [-5.63, -0.01, 33.58], [-4.67, -1.64, 30.54], [-3.73, 0.0, 29.02], [-4.66, -1.64, 27.5], [-4.68, 1.63, 48.82], [-3.74, 3.27, 47.3], [-4.68, 1.64, 45.77], [-0.9, 4.91, 42.75], [-5.63, 3.27, 41.22], [-0.9, 4.91, 39.69], [-5.63, 3.27, 36.63], [-4.68, 1.63, 35.1], [-5.63, 3.27, 33.58], [-4.68, 1.64, 30.54], [-3.73, 3.27, 29.02], [-4.7, 1.63, 27.5]], "largest_force_eV_per_A": 0.053}, "run_times": ["structure search with the learned potential PET-MAD and D3 (102 atoms): 137 s on 16 vCPUs (AMD EPYC).", "r²SCAN+rVV10 potentials and edges of a bulk crystal in our DFT code, 2 runs (3 to 6 atoms): 9 to 11 s each on 16 vCPUs (AMD EPYC).", "HSE06 band edges of a bulk crystal in our DFT code, 2 runs (3 to 6 atoms): 9 to 17 s each on 16 vCPUs (AMD EPYC).", "r²SCAN+rVV10 relaxation of a slab in our DFT code, 3 runs (48 to 102 atoms): 47 to 251 s each on 16 vCPUs (AMD EPYC, Intel Xeon).", "r²SCAN+rVV10 single point of a slab in our DFT code, 3 runs (48 to 102 atoms): 19 to 323 s each on 16 vCPUs (AMD EPYC, Intel Xeon)."]}